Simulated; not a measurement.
{"material": "Pm-3m Ti₃InN(110) on I-42d ZnSnP₂(110)", "family": "metals on semiconductors and insulators", "design": {"substrate": "ZnSnP2", "film": "Ti3InN", "fit": 1}, "method": "One abrupt interface between two stoichiometric slabs in vacuum, at 0 K, with the film strained to the substrate. Indices are on the axes of each space group's standard setting. Each crystal was relaxed beforehand in r²SCAN+rVV10 in VASP. The learned potential PET-MAD ranked its faces and endings, and with D3 chose the arrangement, and but for magnetic metals and some other magnets set the film's thinning and inner displacements and each slab's far face, which DFT holds as they are. r²SCAN+rVV10 in our DFT code (PAW, 480 eV, dipole correction) relaxed up to 6 Å on each side of the interface, and the same atoms of each slab alone, for up to three pairs of endings. The values are those of the pair with the highest work of separation less the cost of its two cuts, which is the potential's less what the bare slabs gain in DFT. Band edges are those of the unstrained bulk crystals in HSE06, plus any spin–orbit shift from r²SCAN in VASP, lined up by the atoms' potentials in each slab's middle, and followed to the interface along any field there.", "check_against_measurements": {"summary": "The barriers were compared with published measurements on 249 pairs, whatever face was measured and with a pair's two barriers related by its measured gap, and were 0.45 eV off for electrons and 0.53 for holes (root mean square), with the largest misses on wide gaps. Their differences between two substrates under one metal beat predicting none, though for electrons only narrowly without the gaps of over 5 eV, but those between two metals on one substrate didn't: they were 0.44 eV off against 0.38, though 70% of those measured at 0.2 eV or more had the right sign. The works were compared with those of 62 pairs, mostly from liquid drops on ceramics or glass and then raised by 28% (the median by which the solid metals' calculated surface energies exceed their liquids' measured surface tensions), and were 0.76 J/m² too high on average, most of all on nitrides, SiC and diamond, and their differences were worse than predicting none (1.04 against 0.54 J/m²). The dipole is unchecked. Where two metals' barriers were calculated to differ by 0.65 eV or more, the measured difference was typically a third of that, so a ranking of metals is the calculation's, and may not hold in real contacts. The 25 electron barriers that were calculated at 0.6 eV or less, with 1.5 eV or more for holes, were 0.5 eV too low on average. About a fifth of the library was added after this comparison: most of its magnets, ordered alloys and semimetals, every crystal of over 24 atoms, and those with Pr, Nd or a noble gas. Eleven electron barriers with those metals, seven of them Cr's, were then 0.77 eV off, or 0.43 without Cr on BN, which was 2.2 eV too low. Three more were stopped unfinished.", "properties": {"electron barrier": {"bar": "missed, with an error in a change of substrate of 0.63 eV, against a bar of 0.40 and 1.31 for predicting no change", "least_change_taken_as_resolved": "0.65 eV"}, "hole barrier": {"bar": "missed, with an error in a change of substrate of 0.80 eV, against a bar of 0.40 and 1.71 for predicting no change", "least_change_taken_as_resolved": "0.8 eV"}}, "failed": {"a barrier's change between two metals on one substrate": "an error of 0.44 eV, against a bar of 0.40 and 0.38 for predicting no change", "work of separation": "an error in a change of 1.04 J/m², against a bar of 0.45 and 0.54 for predicting no change"}}, "known_limit": "Against measurements of liquid metals on crystals with a gap, this method's works of separation did worse than predicting no change. They are those of ideal, clean faces, and can be many times the measured ones, above all on diamond, SiC and nitrides. Our DFT code often warns that a k-mesh, which is shifted off Γ, lacks the crystal's symmetry. For 107 bulk crystals with that warning, the HSE06 gaps were within 0.1 eV of VASP's. Its effect on the slabs is untested.", "warnings": ["Nothing tests how far the two crystals would react in time, or whether this interface could be grown. Other faces, endings or oxygen contents can give very different values."], "caution": "Some of these results are doubtful; see the notes after them.", "substrate": {"formula": "ZnSnP2", "space_group": "I-42d", "lattice_lengths_A": [5.631, 5.631, 11.285], "face": "(110)", "cells_in_the_ending": 1, "outer_planes_before_relaxing": "ZnSnP₂, ZnSnP₂ at 2.1 Å", "on_the_relaxed_bare_face": "each element's outermost atom lies at a depth of 0.0 Å for P, 0.7 Å for Sn and 0.7 Å for Zn", "hse06_gap_eV": 1.72, "r2scan_rvv10_gap_without_spin_orbit_coupling_eV": 1.29, "spin_orbit_coupling_included": true, "bare_ionisation_energy_eV": 5.61, "bare_electron_affinity_eV": 3.9}, "film": {"formula": "Ti3InN", "space_group": "Pm-3m", "lattice_lengths_A": [4.179, 4.179, 4.179], "face": "(110)", "cells_in_the_ending": 1, "outer_planes_before_relaxing": "Ti₂, TiInN at 1.5 Å, Ti₂ at 3.0 Å", "on_the_relaxed_bare_face": "each element's outermost atom lies at a depth of 0.0 Å for Ti, 1.4 Å for In and 1.6 Å for N", "note": "The lattice lengths are the unstrained crystal's, and the bare levels the strained film's.", "bare_work_function_eV": 3.62}, "fit": "2 cells of Ti₃InN(110) on 1 of ZnSnP₂(110), with [1-1-1] along [1-11], in 44.9 Å² and 88 atoms; the film is strained by −4.5% and −4.7% in the plane and +5.4% along its normal", "values": {"electron_barrier_eV": 1.12, "hole_barrier_eV": 0.6, "work_of_separation_J_per_m2": 3.32, "shortest_distance_across_A": 2.31, "interface_dipole_eV": -1.39}, "standard_errors": {}, "definitions": {"electron_barrier_eV": "The substrate's conduction edge less the Fermi level.", "hole_barrier_eV": "The Fermi level less the substrate's valence edge.", "work_of_separation_J_per_m2": "The energy to part the interface into two relaxed slabs, with the film still strained.", "shortest_distance_across_A": "The shortest distance between an atom of the substrate and one of the film.", "interface_dipole_eV": "How far joining raises the film's levels against the substrate's, from where a common vacuum level puts them."}, "search": ["the learned potential PET-MAD, with D3's dispersion, relaxed 32 placings of 3 pairs of endings, and has a work of separation of 3.22 J/m² for this one", "ZnSnP₂ ends, before relaxing and in one cell of its face, in ZnSnP₂, ZnSnP₂ at 2.1 Å", "Ti₃InN ends, before relaxing and in one cell of its face, in Ti₂, TiInN at 1.5 Å, Ti₂ at 3.0 Å"], "other_endings": ["in the same DFT with Ti₃InN ending in Ti, TiInN at 1.5 Å, Ti₂ at 3.0 Å (the cut goes through a plane of Ti₂, and leaves it partly filled, with Ti), which ranks 0.76 J/m² behind: electron barrier 0.69 eV, hole barrier 1.02 eV, dipole −1.47 eV and work of separation 2.70 J/m², with a bare work function of 3.12 eV for Ti₃InN and Ti–P nearest across (its joined cell's furthest atom, of P, moved 0.82 Å)", "in the same DFT with Ti₃InN ending in TiInN, Ti₂ at 1.5 Å, TiInN at 3.0 Å, which ranks 1.61 J/m² behind: electron barrier 0.63 eV, hole barrier 1.09 eV, dipole −0.88 eV and work of separation 1.75 J/m², with a bare work function of 3.64 eV for Ti₃InN and Ti–P nearest across (its joined cell's furthest atom, of Sn, moved 0.46 Å)"], "bonding": "shortest distance across 2.31 Å (Ti–P, the film's atom first); contacts within 1.17 times their covalent radii and 0.7 Å of both atoms' shortest: Ti–P 8.9 per nm² at 2.31–2.49 Å, Ti–Zn 6.7 per nm² at 2.74–3.30 Å, Ti–Sn 11.1 per nm² at 2.85–2.95 Å", "structure": {"cell_A": [[6.906, 0.0, 0.0], [-2.315, 6.506, 0.0], [0.0, 0.0, 50.4]], "symbols": "P Zn Sn P P Zn Sn P P Zn Sn P P Zn Sn P P Zn Sn P P Zn Sn P P Zn Sn P P Zn Sn P P Zn Sn P P Zn Sn P P Zn Sn P P Zn Sn P Ti In N Ti Ti Ti In N Ti Ti Ti In N Ti Ti Ti In N Ti Ti Ti In N Ti Ti Ti In N Ti Ti Ti In N Ti Ti Ti In N Ti Ti", "substrate_atoms": 48, "positions_from_the_learned_potential_A": [[5.89, 0.79, 7.75], [-0.83, 3.08, 8.34], [1.4, 6.22, 8.31], [1.23, 3.89, 7.68], [4.52, 3.98, 9.84], [2.24, 3.29, 9.78], [-2.28, 6.5, 9.9], [2.36, 0.92, 10.01], [1.2, 4.12, 11.79], [1.15, 6.5, 11.92], [5.74, 3.24, 11.91], [5.72, 0.73, 11.99], [2.25, 0.74, 13.81], [0.0, 0.0, 13.89], [2.3, 3.25, 13.89], [4.65, 4.14, 13.98], [5.8, 0.88, 15.8], [-1.16, 3.25, 15.89], [3.45, 0.0, 15.89], [1.09, 4.0, 15.97], [4.55, 4.0, 17.79], [2.3, 3.25, 17.88], [0.0, 0.0, 17.88], [2.35, 0.88, 17.96], [1.19, 4.14, 19.78], [3.45, 0.0, 19.87], [-1.16, 3.25, 19.87], [5.7, 0.74, 19.95], [2.25, 0.74, 21.77], [0.0, 0.0, 21.86], [2.3, 3.25, 21.86], [4.65, 4.14, 21.94], [5.8, 0.88, 23.76], [-1.16, 3.25, 23.85], [3.45, 0.0, 23.85], [1.09, 4.0, 23.94], [4.52, 4.02, 25.7], [2.3, 3.24, 25.85], [6.89, 0.01, 25.85], [2.34, 0.88, 25.92], [1.23, 4.13, 27.73], [1.1, 6.48, 27.79], [-1.11, 3.26, 27.7], [5.68, 0.76, 27.94], [2.36, 0.6, 29.8], [6.83, 0.14, 29.92], [1.53, 3.81, 30.21], [4.94, 4.18, 29.84], [-0.88, 5.52, 42.72], [6.04, 0.64, 42.49], [4.88, 3.9, 42.38], [3.7, 4.73, 41.02], [-0.84, 3.06, 41.02], [6.04, 0.64, 39.41], [-0.87, 5.52, 39.42], [2.58, 5.52, 39.44], [-0.86, 3.08, 37.88], [3.73, 4.71, 37.88], [-0.88, 5.53, 36.35], [6.04, 0.65, 36.34], [4.89, 3.9, 36.34], [3.71, 4.71, 34.81], [-0.86, 3.09, 34.8], [6.09, 0.6, 33.26], [-0.84, 5.5, 33.28], [2.57, 5.53, 33.23], [-0.84, 2.92, 31.64], [3.72, 4.66, 31.73], [3.73, 2.27, 42.72], [1.43, 3.89, 42.49], [2.59, 0.64, 42.38], [1.41, 1.48, 41.02], [1.46, 6.31, 41.02], [1.43, 3.89, 39.41], [3.74, 2.27, 39.42], [0.28, 2.27, 39.44], [1.44, 6.33, 37.88], [1.43, 1.46, 37.88], [3.74, 2.27, 36.36], [1.43, 3.9, 36.34], [2.6, 0.64, 36.34], [1.43, 1.47, 34.81], [1.43, 6.33, 34.79], [1.42, 3.89, 33.19], [3.77, 2.26, 33.32], [0.28, 2.25, 33.25], [1.6, 6.39, 31.6], [1.51, 1.47, 31.74]], "relaxed_positions_A": [[5.89, 0.79, 7.75], [-0.83, 3.08, 8.34], [1.4, 6.22, 8.31], [1.23, 3.89, 7.68], [4.52, 3.98, 9.84], [2.24, 3.29, 9.78], [-2.28, 6.5, 9.9], [2.36, 0.92, 10.01], [1.2, 4.12, 11.79], [1.15, 6.5, 11.92], [5.74, 3.24, 11.91], [5.72, 0.73, 11.99], [2.25, 0.74, 13.81], [0.0, 0.0, 13.89], [2.3, 3.25, 13.89], [4.65, 4.14, 13.98], [5.8, 0.88, 15.8], [-1.16, 3.25, 15.89], [3.45, 0.0, 15.89], [1.09, 4.0, 15.97], [4.55, 4.0, 17.79], [2.3, 3.25, 17.88], [0.0, 0.0, 17.88], [2.35, 0.88, 17.96], [1.19, 4.14, 19.78], [3.45, 0.0, 19.87], [-1.16, 3.25, 19.87], [5.7, 0.74, 19.95], [2.25, 0.74, 21.77], [0.0, 0.0, 21.86], [2.3, 3.25, 21.86], [4.65, 4.14, 21.94], [5.8, 0.88, 23.76], [-1.16, 3.25, 23.85], [3.45, 0.0, 23.85], [1.09, 4.0, 23.94], [4.52, 4.01, 25.7], [2.3, 3.24, 25.84], [6.89, 0.01, 25.87], [2.34, 0.9, 25.91], [1.23, 4.14, 27.73], [1.11, 6.5, 27.78], [-1.1, 3.26, 27.69], [5.7, 0.74, 28.0], [2.41, 0.59, 29.84], [6.79, 0.18, 30.08], [1.45, 3.86, 30.24], [4.96, 4.12, 29.88], [-0.85, 5.51, 42.76], [6.06, 0.62, 42.54], [4.91, 3.88, 42.43], [3.73, 4.72, 41.07], [-0.81, 3.04, 41.07], [6.07, 0.62, 39.46], [-0.85, 5.51, 39.47], [2.6, 5.5, 39.49], [-0.83, 3.06, 37.93], [3.75, 4.69, 37.93], [-0.86, 5.51, 36.39], [6.06, 0.63, 36.35], [4.91, 3.88, 36.37], [3.73, 4.7, 34.84], [-0.83, 3.11, 34.81], [6.12, 0.59, 33.28], [-0.82, 5.48, 33.17], [2.6, 5.51, 33.26], [-0.84, 2.84, 31.66], [3.73, 4.59, 31.79], [3.76, 2.25, 42.76], [1.45, 3.87, 42.54], [2.61, 0.62, 42.43], [1.43, 1.46, 41.07], [1.48, 6.29, 41.07], [1.46, 3.88, 39.46], [3.76, 2.25, 39.47], [0.31, 2.25, 39.49], [1.46, 6.31, 37.93], [1.46, 1.44, 37.93], [3.77, 2.25, 36.38], [1.46, 3.88, 36.37], [2.62, 0.62, 36.37], [1.45, 1.45, 34.84], [1.41, 6.29, 34.8], [1.44, 3.89, 33.19], [3.79, 2.24, 33.34], [0.32, 2.25, 33.27], [1.68, 6.42, 31.63], [1.57, 1.48, 31.79]], "largest_force_eV_per_A": 0.04}, "notes_on_the_results": {"warnings": ["The crystals have begun to react or mix, and the values include that. These atoms have lost at least half of their shortest bonds to their own crystal, and are bonded to the other: 1 Sn of ZnSnP₂ (from P to Ti)."]}, "run_times": ["structure search with the learned potential PET-MAD and D3 (88 atoms): 284 s on 16 vCPUs (AMD EPYC).", "r²SCAN+rVV10 potentials and edges of a bulk crystal in our DFT code (8 atoms): 7 s on 16 vCPUs (AMD EPYC).", "HSE06 band edges of a bulk crystal in our DFT code (8 atoms): 9 s on 16 vCPUs (AMD EPYC).", "r²SCAN+rVV10 relaxation of a slab in our DFT code, 7 runs (40 to 88 atoms): 57 to 576 s each on 16 vCPUs (AMD EPYC, Intel Xeon).", "r²SCAN+rVV10 single point of a slab in our DFT code, 7 runs (40 to 88 atoms): 67 to 406 s each on 16 vCPUs (AMD EPYC, Intel Xeon)."]}